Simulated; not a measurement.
{"formula": "TlPa2S5", "space_group": "I4/mcm", "property": "Bader charges", "method": {"name": "r²SCAN+rVV10, with Bader's analysis of the density", "program": "our DFT code", "known_error": "In our tests on over 100 crystals, our DFT code's and VASP's mean charges of an element differed by 0.01 e in the median, and by about 0.3 e at most, in perchlorates, where our DFT code's match a calculation with all the electrons."}, "notes": ["Sites are numbered by element in the order of the structure's list, and are given only where an element's atoms differ by 0.05 e or more.", "A Bader charge is not an oxidation state: in a salt it's usually smaller, and in an alloy it also counts how the atoms share the space.", "Our own script averages the atoms' charges, and gives any maximum of the density on a bond between two like atoms of a non-metal or metalloid to those atoms.", "The values leave out spin–orbit coupling.", "The remaining notes are on the crystal's structure and ground state.", "Few compounds of Pa have been made, so a missing competing phase is likelier than usual.", "A partly filled 5f shell has several states in r²SCAN, and a calculation can end in one that is up to 0.1 eV per atom above the lowest, with another gap and another ranking of the magnetic orders.", "r²SCAN puts the filled 5f levels of protactinium too high and the empty ones too low, so the real gap may be much wider than r²SCAN's.", "With spin–orbit coupling a gap in r²SCAN+rVV10 is usually too narrow, so it needn't be nearer the real one than the gap without.", "r²SCAN+rVV10 can choose the wrong magnetic order, or give one to a crystal that really has none."], "caution": "The crystal's structure or ground state is in some doubt; see the notes after the results.", "values": {"mean_charges_e": {"Tl": 0.68, "Pa": 2.22, "S": -1.02}, "charges_of_unlike_sites_e": {"S1": -1.08, "S2": -1.01}, "mean_basin_volumes_Å3": {"Tl": 27.8, "Pa": 18.3, "S": 25.5}}, "structure": {"cell": {"a": 7.529, "c": 13.556}, "sites": [["Tl", "4a", 0, 0, 0.25], ["Pa", "8h", 0.1591, 0.6591, 0], ["S", "4c", 0, 0, 0], ["S", "16l", 0.1457, 0.6457, 0.3758]], "relaxed_in": "r²SCAN+rVV10", "starting_structure": "a guess, made by putting other elements into another crystal's structure, and relaxing or resizing it with learned potentials"}, "ground_state": {"method": "r²SCAN+rVV10", "program": "our DFT code", "energy_above_hull_meV_per_atom": 0, "magnetic_order": "ferromagnetic", "kind_of_order_is_decided_in_this_method": false}, "notes_on_the_results": {"notes": ["The remaining notes are on the crystal's structure and ground state.", "The ground state's moments on protactinium are the spins alone, without the orbital moments that spin–orbit coupling brings. The real moments on protactinium, and their order, may be quite different, or they may vanish.", "The magnetic order is undecided, since the lowest states are too close to rank with confidence.", "The gap depends on the order: in r²SCAN+rVV10 and on the same k-points, another state, with opposed spins and no net moment, has a gap that is 0.07 eV wider."]}, "run_times": {"this_property": ["Our DFT code, r²SCAN+rVV10 single point with Bader charges (16 atoms, 128 k-points, spin-polarised): 52 s on 16 vCPUs (Intel Xeon)."]}}